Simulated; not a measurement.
{"formula": "Sc7Te", "space_group": "Cmcm", "property": "orbital make-up of the electronic states", "method": {"name": "r²SCAN, with Löwdin's projections of the states", "program": "our DFT code", "known_error": "In our tests on 61 crystals, our DFT code and VASP agreed within 0.05 eV on a centre and 1 point on a share nine times in ten, but another choice of orbitals often changes a share by 10 to 60% of itself, and typically moves a centre by 0.1 eV, or by 0.3 for an early metal's d and 0.7 for a metal's p."}, "notes": ["Our DFT code projects the states on free atoms' orbitals, made orthogonal by Löwdin's method, and our own script averages over energy, so counts and shares are approximate.", "A shell's centre is the mean energy of the middle 80% of its filled states, over all its element's atoms, and its marks are the means around their 10% and 90% points. Its count includes its share of the bonds, so a formally empty shell has one too.", "Energies are from the Fermi level, and states are counted down to −17 eV. A shell may have gaps between its marks, so its centre is a mean and needn't be a level. Weight in a distant band can pull a mark far out, and the centre too.", "Densities of states are of both spins, and are converged to about 5%, except beside narrow peaks and in dips. Those at the Fermi level are averaged over about 0.1 eV, so beside a steep edge they take in its tail.", "The rest of the states lies in shells that aren't named, such as most elements' outer s, or in no orbital, as between the atoms. Most metals' empty p shells aren't projected on, so their neighbours' counts and shares take in part of that weight.", "The d shell of Sc is wide enough to take in part of the neighbours' states, so its weight in the filled states and at the Fermi level can be too high.", "These states are calculated without spin–orbit coupling, which would split Te 5p."], "caution": "The crystal's structure or ground state is in some doubt; see the notes after the results.", "structure": {"cell": {"a": 3.613, "b": 11.558, "c": 18.695}, "sites": [["Sc", "4c", 0, 0.0636, 0.25], ["Sc", "8f", 0, 0.1436, 0.0137], ["Sc", "8f", 0, 0.2539, 0.6447], ["Sc", "8f", 0, 0.4812, 0.1076], ["Te", "4c", 0, 0.3526, 0.25]], "relaxed_in": "r²SCAN", "starting_structure": "a guess, made by putting other elements into another crystal's structure, and relaxing or resizing it with learned potentials"}, "values": {"filled_shells": {"Sc 3d": {"electrons_per_atom": 1.9, "centre_eV": -0.85, "lower_mark_eV": -2.8, "upper_mark_eV": -0.2}, "Te 5s": {"electrons_per_atom": 1.7, "centre_eV": -12.7, "lower_mark_eV": -13.2, "upper_mark_eV": -10.3}, "Te 5p": {"electrons_per_atom": 4.6, "centre_eV": -4.52, "lower_mark_eV": -5.7, "upper_mark_eV": -2.0}}, "states_at_the_fermi_level_per_eV_per_atom": 0.97, "mean_states_per_eV_per_atom_in_ranges_from_the_fermi_level": {"−1.5 to 0 eV": 1.14, "−0.3 to 0 eV": 1.36, "0 to 0.3 eV": 0.9, "0 to 1.5 eV": 1.28}, "shares_at_the_fermi_level_percent": {"Sc 3d": 86, "Te 5p": 1, "the rest": 13}, "states_at_the_fermi_level_per_eV_per_atom_of_its_element": {"Sc 3d": 0.95, "Te 5s": 0.007, "Te 5p": 0.059}}, "ground_state": {"method": "r²SCAN", "program": "our DFT code", "energy_above_hull_meV_per_atom": 22, "magnetic_order": "antiferromagnetic", "kind_of_order_is_decided_in_this_method": false}, "notes_on_the_results": {"notes": ["Within 1.5 eV of the Fermi level the density of states, per eV and atom and averaged over about 0.1 eV, is highest (1.73) at +1.30 eV. Within 1.5 eV of the Fermi level it is lowest (0.58) at the lower end of that range.", "The remaining notes are on the crystal's structure and ground state.", "The magnetic order is undecided, since the lowest states are too close to rank with confidence. DFT often gives a metal weak moments that the real one lacks, so this one's may not be real."]}, "run_times": {"this_property": ["Our DFT code, r²SCAN single point with density of states, 2 runs (32 atoms, 90 k-points, 432-point k-mesh for the density of states, spin-polarised): 9.6 to 12 min each on 16 vCPUs."]}}